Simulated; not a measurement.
{"series": "N₂ molecules in amorphous In–Ga–Zn oxides with In:Zn = 2:1", "what_changes": "Ga's share of the cations, and the rate of cooling where the members' names differ in it", "about": "These values are gathered from the members' own records, and the series may have further members that aren't given here. A pair of members is compared in the methods that have both. The methods disagree on it if two put it in opposite orders, each by more than any stated margin, and it's otherwise too close to tell if one is within that margin. Signs are counted likewise. A percentage is null where the mean size is within the margin. Agreement between methods doesn't show that they're right.", "quantities": [{"quantity": "the mean over sites of the barrier of the lowest hop found at charge 0 (N₂ moves to another place), in eV", "methods_and_checks": ["Plane-wave PAW DFT in our DFT code, in periodic amorphous cells of about 72 metal atoms that a learned potential quenched and r²SCAN relaxed. r²SCAN found the structures, and the hybrids are single points there. DD-PBE0 has 1/ε∞ of exact exchange, and HISS is a double range-separated hybrid. Each site is an O that was chosen beside its cell's widest void. \"HSE06, relaxed\" is no single point, but has each structure converged again in HSE06. At each charge DFT relaxed starting structures about the site. Where a first round of those gave a form of the wanted sort, with an even number of electrons, a learned potential proposed more. The lowest form of that sort was taken, which needn't be the lowest in the cell. Where hops were searched, it then settled, step by step, into any lower minimum that it reaches with its charge kept, either over less than 0.2 eV or, if that minimum is no hop away, by a way no higher than its lowest hop. The film wasn't annealed about it. Only whole, neutral N₂ was searched. The first starts lay within about 3.5 Å of the chosen O, and were followed wherever they relaxed to. No dispersion correction was added, which would lower a molecule's energy in the film. Its turning and rattling are treated as harmonic vibrations, which is crude in a wide void. A hop moves the defect by over 1.5 Å, or changes which anions are bonded to each other. It keeps its charge all the way, and in r²SCAN has a barrier back of at least 0.15 eV. Ways on which the charge leaves for a band weren't aimed at, and don't count. A hop may only cross the void that it's in, and leaving that can take several times as much, so the lowest doesn't show how mobile it is. It starts beside its cell's widest void, so the barriers to leaving that are probably higher than those between narrower places. A hop's barrier is r²SCAN's highest saddle over the start, with no zero-point energy or correction for images. Where it has several, those within 0.1 eV of that one were tested too, and some lower ones, as where its prefactor is large. Its rate adds the waiting time over any of them that lengthens the wait by a quarter or more in some method. An untested one may still be the slowest. A rate is along that one way, and counts no time in any minimum but the start. A hop's end may fall further. A single hop may be undone, so these aren't the activation energies of diffusion. A hop is a site's lowest of its sort in r²SCAN, even where the defect would sooner ionise. A site has no value where none of that sort was converged, and may have none where its search suggests a lower one, so those that have one needn't be typical. Nor has it one in a method in which the hop is shallow, with a filled level at its start or a counted saddle over the conduction edge or within 0.3 eV of it. Of a site's hops that end with the same sort of bonds among anions, only the lowest counts, and none does where a lower way was left unjoined. Two sites that lead to one form and hop count once. The methods share their sites, so they can agree on a difference that is only the sites' scatter. At 14 sites of seven such defects in two compositions, r²SCAN's search was repeated with about twice the starts and paths. Two, of F and Cl in an O's place, found lower starts and hadn't ended. Of the others' 14 lowest barriers, eight stayed within 0.05 eV, and six fell, by 3 to 23%, so a lower hop is often missed. Converged again in cells four times as large, in r²SCAN at the lower cutoff, 13 barriers moved by 0.06 eV (root mean square; 4% of their mean), and one of them by about 20%. Another, which moves 26 atoms, didn't converge there. At the same structures, 94 r²SCAN barriers, none of them O₂'s, differed in VASP by 0.05 eV (root mean square; 4% of their mean), and the oxide ion's by 9%. Against the RPA at the same structures, 131 barriers of F, Cl, N₂ and the oxide ion differed by 8% in r²SCAN, 4% in HSE06, 5% in DD-PBE0 and 14% in HISS (root mean squares, over their mean of 1.3 eV). These defects' prefactors weren't tested, and nor was the harmonic approximation. We know of no measured barrier or rate that is surely this defect's, so these values are unchecked."], "members": [{"member": "In:Ga:Zn = 2:0:1, cooled at 30 K/ps", "note": "Over 8 of 8 sites, with a standard error of about 0.19.", "r²SCAN": 1.35, "HSE06": 1.28, "DD-PBE0": 1.28, "HISS": 1.23}, {"member": "In:Ga:Zn = 2:1:1, cooled at 10 K/ps", "note": "Over 8 of 8 sites, with a standard error of about 0.41.", "r²SCAN": 1.8, "HSE06": 1.8, "DD-PBE0": 1.79, "HISS": 1.76}, {"member": "In:Ga:Zn = 2:2:1, cooled at 10 K/ps", "note": "Over 6 of 8 sites, with a standard error of about 0.16. Those that have it needn't be typical.", "r²SCAN": 1.29, "HSE06": 1.35, "DD-PBE0": 1.36, "HISS": 1.45, "HSE06, relaxed": 1.35}, {"member": "In:Ga:Zn = 2:3:1, cooled at 10 K/ps", "note": "Over 7 of 8 sites, with a standard error of about 0.28.", "r²SCAN": 2.06, "HSE06": 2.12, "DD-PBE0": 2.12, "HISS": 2.17, "HSE06, relaxed": 2.12}], "agreement": {"margin": 0.58, "all methods": {"on_each_member's_sign": {"agree": 4, "disagree": 0}, "on_each_pair's_order": {"agree": 2, "disagree": 0, "too_close_to_tell": 4}}, "HSE06 against r²SCAN": {"on_each_member's_sign": {"agree": 4, "disagree": 0}, "on_each_pair's_order": {"agree": 2, "disagree": 0, "too_close_to_tell": 4}, "mean_difference": 0.0125, "mean_absolute_difference_as_percent_of_the_mean_size": 2.9, "mean_absolute_difference_in_changes_between_members_as_percent_of_their_mean_size": null}, "DD-PBE0 against r²SCAN": {"on_each_member's_sign": {"agree": 4, "disagree": 0}, "on_each_pair's_order": {"agree": 2, "disagree": 0, "too_close_to_tell": 4}, "mean_difference": 0.0125, "mean_absolute_difference_as_percent_of_the_mean_size": 3.2, "mean_absolute_difference_in_changes_between_members_as_percent_of_their_mean_size": null}, "HISS against r²SCAN": {"on_each_member's_sign": {"agree": 4, "disagree": 0}, "on_each_pair's_order": {"agree": 2, "disagree": 0, "too_close_to_tell": 4}, "mean_difference": 0.0275, "mean_absolute_difference_as_percent_of_the_mean_size": 6.6, "mean_absolute_difference_in_changes_between_members_as_percent_of_their_mean_size": null}, "HSE06, relaxed against r²SCAN": {"on_each_member's_sign": {"agree": 2, "disagree": 0}, "on_each_pair's_order": {"agree": 1, "disagree": 0}, "mean_difference": 0.06, "mean_absolute_difference_as_percent_of_the_mean_size": 3.6, "mean_absolute_difference_in_changes_between_members_as_percent_of_their_mean_size": 0.0}}}, {"quantity": "the mean over sites of log10 of the rate per second of the lowest hop found at charge 0 (N₂ moves to another place), at 400 °C", "methods_and_checks": ["Plane-wave PAW DFT in our DFT code, in periodic amorphous cells of about 72 metal atoms that a learned potential quenched and r²SCAN relaxed. r²SCAN found the structures, and the hybrids are single points there. DD-PBE0 has 1/ε∞ of exact exchange, and HISS is a double range-separated hybrid. Each site is an O that was chosen beside its cell's widest void. \"HSE06, relaxed\" is no single point, but has each structure converged again in HSE06. At each charge DFT relaxed starting structures about the site. Where a first round of those gave a form of the wanted sort, with an even number of electrons, a learned potential proposed more. The lowest form of that sort was taken, which needn't be the lowest in the cell. Where hops were searched, it then settled, step by step, into any lower minimum that it reaches with its charge kept, either over less than 0.2 eV or, if that minimum is no hop away, by a way no higher than its lowest hop. The film wasn't annealed about it. Only whole, neutral N₂ was searched. The first starts lay within about 3.5 Å of the chosen O, and were followed wherever they relaxed to. No dispersion correction was added, which would lower a molecule's energy in the film. Its turning and rattling are treated as harmonic vibrations, which is crude in a wide void. A hop moves the defect by over 1.5 Å, or changes which anions are bonded to each other. It keeps its charge all the way, and in r²SCAN has a barrier back of at least 0.15 eV. Ways on which the charge leaves for a band weren't aimed at, and don't count. A hop may only cross the void that it's in, and leaving that can take several times as much, so the lowest doesn't show how mobile it is. It starts beside its cell's widest void, so the barriers to leaving that are probably higher than those between narrower places. A hop's barrier is r²SCAN's highest saddle over the start, with no zero-point energy or correction for images. Where it has several, those within 0.1 eV of that one were tested too, and some lower ones, as where its prefactor is large. Its rate adds the waiting time over any of them that lengthens the wait by a quarter or more in some method. An untested one may still be the slowest. A rate is along that one way, and counts no time in any minimum but the start. A hop's end may fall further. A single hop may be undone, so these aren't the activation energies of diffusion. A hop is a site's lowest of its sort in r²SCAN, even where the defect would sooner ionise. A site has no value where none of that sort was converged, and may have none where its search suggests a lower one, so those that have one needn't be typical. Nor has it one in a method in which the hop is shallow, with a filled level at its start or a counted saddle over the conduction edge or within 0.3 eV of it. Of a site's hops that end with the same sort of bonds among anions, only the lowest counts, and none does where a lower way was left unjoined. Rates are from harmonic transition-state theory with quantum modes and no thermal expansion, times Skodje and Truhlar's tunnelling factor for a parabolic barrier. A prefactor is one saddle's rate divided by exp(−barrier/kT), so it includes the zero-point energy, which the barrier leaves out. Every method's rate has r²SCAN's prefactor, in which any other mode within 15 cm⁻¹ of zero counts as 15. Two sites that lead to one form and hop count once. The methods share their sites, so they can agree on a difference that is only the sites' scatter. At 14 sites of seven such defects in two compositions, r²SCAN's search was repeated with about twice the starts and paths. Two, of F and Cl in an O's place, found lower starts and hadn't ended. Of the others' 14 lowest barriers, eight stayed within 0.05 eV, and six fell, by 3 to 23%, so a lower hop is often missed. Converged again in cells four times as large, in r²SCAN at the lower cutoff, 13 barriers moved by 0.06 eV (root mean square; 4% of their mean), and one of them by about 20%. Another, which moves 26 atoms, didn't converge there. At the same structures, 94 r²SCAN barriers, none of them O₂'s, differed in VASP by 0.05 eV (root mean square; 4% of their mean), and the oxide ion's by 9%. Against the RPA at the same structures, 131 barriers of F, Cl, N₂ and the oxide ion differed by 8% in r²SCAN, 4% in HSE06, 5% in DD-PBE0 and 14% in HISS (root mean squares, over their mean of 1.3 eV). These defects' prefactors weren't tested, and nor was the harmonic approximation. We know of no measured barrier or rate that is surely this defect's, so these values are unchecked."], "members": [{"member": "In:Ga:Zn = 2:0:1, cooled at 30 K/ps", "note": "Over 8 of 8 sites, with a standard error of about 1.51.", "r²SCAN": 2.2, "HSE06": 2.6, "DD-PBE0": 2.6, "HISS": 3.0}, {"member": "In:Ga:Zn = 2:1:1, cooled at 10 K/ps", "note": "Over 8 of 8 sites, with a standard error of about 3.31.", "r²SCAN": -1.5, "HSE06": -1.5, "DD-PBE0": -1.5, "HISS": -1.3}, {"member": "In:Ga:Zn = 2:2:1, cooled at 10 K/ps", "note": "Over 6 of 8 sites, with a standard error of about 1.33. Those that have it needn't be typical.", "r²SCAN": 2.9, "HSE06": 2.4, "DD-PBE0": 2.3, "HISS": 1.7, "HSE06, relaxed": 2.5}, {"member": "In:Ga:Zn = 2:3:1, cooled at 10 K/ps", "note": "Over 7 of 8 sites, with a standard error of about 1.96.", "r²SCAN": -2.9, "HSE06": -3.4, "DD-PBE0": -3.4, "HISS": -3.7, "HSE06, relaxed": -3.4}], "agreement": {"margin": 4.69, "all methods": {"on_each_member's_sign": {"agree": 0, "disagree": 0, "too_close_to_tell": 4}, "on_each_pair's_order": {"agree": 2, "disagree": 0, "too_close_to_tell": 4}}, "HSE06 against r²SCAN": {"on_each_member's_sign": {"agree": 0, "disagree": 0, "too_close_to_tell": 4}, "on_each_pair's_order": {"agree": 2, "disagree": 0, "too_close_to_tell": 4}, "mean_difference": -0.15, "mean_absolute_difference_as_percent_of_the_mean_size": null, "mean_absolute_difference_in_changes_between_members_as_percent_of_their_mean_size": null}, "DD-PBE0 against r²SCAN": {"on_each_member's_sign": {"agree": 0, "disagree": 0, "too_close_to_tell": 4}, "on_each_pair's_order": {"agree": 2, "disagree": 0, "too_close_to_tell": 4}, "mean_difference": -0.175, "mean_absolute_difference_as_percent_of_the_mean_size": null, "mean_absolute_difference_in_changes_between_members_as_percent_of_their_mean_size": null}, "HISS against r²SCAN": {"on_each_member's_sign": {"agree": 0, "disagree": 0, "too_close_to_tell": 4}, "on_each_pair's_order": {"agree": 2, "disagree": 0, "too_close_to_tell": 4}, "mean_difference": -0.25, "mean_absolute_difference_as_percent_of_the_mean_size": null, "mean_absolute_difference_in_changes_between_members_as_percent_of_their_mean_size": null}, "HSE06, relaxed against r²SCAN": {"on_each_member's_sign": {"agree": 0, "disagree": 0, "too_close_to_tell": 2}, "on_each_pair's_order": {"agree": 1, "disagree": 0}, "mean_difference": -0.45, "mean_absolute_difference_as_percent_of_the_mean_size": null, "mean_absolute_difference_in_changes_between_members_as_percent_of_their_mean_size": 1.7}}}, {"quantity": "the mean over sites of the formation energy at charge 0, in eV", "methods_and_checks": ["Plane-wave PAW DFT in our DFT code, in periodic amorphous cells of about 72 metal atoms that a learned potential quenched and r²SCAN relaxed. r²SCAN found the structures, and the hybrids are single points there. DD-PBE0 has 1/ε∞ of exact exchange, and HISS is a double range-separated hybrid. Each site is an O that was chosen beside its cell's widest void. \"HSE06, relaxed\" is no single point, but has each structure converged again in HSE06. At each charge DFT relaxed starting structures about the site. Where a first round of those gave a form of the wanted sort, with an even number of electrons, a learned potential proposed more. The lowest form of that sort was taken, which needn't be the lowest in the cell. Where hops were searched, it then settled, step by step, into any lower minimum that it reaches with its charge kept, either over less than 0.2 eV or, if that minimum is no hop away, by a way no higher than its lowest hop. The film wasn't annealed about it. Only whole, neutral N₂ was searched. The first starts lay within about 3.5 Å of the chosen O, and were followed wherever they relaxed to. No dispersion correction was added, which would lower a molecule's energy in the film. Its turning and rattling are treated as harmonic vibrations, which is crude in a wide void. A formation energy counts from the free molecule at rest. A site that has no such form, as one that traps nothing, has no value. Two sites that lead to one form count once. The methods share their sites, so they can agree on a difference that is only the sites' scatter. At 30 sites of ten such defects in three compositions, r²SCAN's search was repeated with up to twice the starts and other random shakes. Of their 55 forms, 51 kept their energy within 0.05 eV. The other four differed by 0.3 to 0.5 eV (20 to 35% of r²SCAN's mean gap), two each way, so a search can miss a lower form. In cells four times as large, relaxed again in r²SCAN at the lower cutoff and with no new search, 55 formation energies moved by 0.13 eV, and 39 levels by 0.12 (root mean squares; both about 9% of that gap). Those of charged added O, of two holes and of two trapped electrons moved by up to 0.5. At the same structures, 16 r²SCAN levels differed in VASP by 0.04 eV, and 47 formation energies by 0.08 (root mean squares; 3 and 6% of that gap). No energy or level of this defect in an amorphous film was compared with a measurement, so those and their trends with composition are unchecked."], "members": [{"member": "In:Ga:Zn = 2:0:1, cooled at 30 K/ps", "note": "Over 7 of 8 sites, with a standard error of about 0.14. Hops were searched at 7 sites, which lets a form settle lower.", "r²SCAN": 1.15, "HSE06": 1.53, "DD-PBE0": 1.51, "HISS": 1.35, "HSE06, relaxed": 1.53}, {"member": "In:Ga:Zn = 2:1:1, cooled at 10 K/ps", "note": "Over 7 of 8 sites, with a standard error of about 0.25. Hops were searched at 8 sites, which lets a form settle lower.", "r²SCAN": 0.92, "HSE06": 1.25, "DD-PBE0": 1.22, "HISS": 1.07, "HSE06, relaxed": 1.25}, {"member": "In:Ga:Zn = 2:2:1, cooled at 10 K/ps", "note": "Over 8 of 8 sites, with a standard error of about 0.16. Hops were searched at 7 sites, which lets a form settle lower.", "r²SCAN": 0.72, "HSE06": 1.07, "DD-PBE0": 1.03, "HISS": 0.92, "HSE06, relaxed": 1.07}, {"member": "In:Ga:Zn = 2:3:1, cooled at 10 K/ps", "note": "Over 7 of 8 sites, with a standard error of about 0.18. Hops were searched at 8 sites, which lets a form settle lower.", "r²SCAN": 0.91, "HSE06": 1.31, "DD-PBE0": 1.28, "HISS": 1.24, "HSE06, relaxed": 1.31}], "agreement": {"margin": 0.35, "all methods": {"on_each_member's_sign": {"agree": 4, "disagree": 0}, "on_each_pair's_order": {"agree": 1, "disagree": 0, "too_close_to_tell": 5}}, "HSE06 against r²SCAN": {"on_each_member's_sign": {"agree": 4, "disagree": 0}, "on_each_pair's_order": {"agree": 1, "disagree": 0, "too_close_to_tell": 5}, "mean_difference": 0.365, "mean_absolute_difference_as_percent_of_the_mean_size": 39.5, "mean_absolute_difference_in_changes_between_members_as_percent_of_their_mean_size": null}, "DD-PBE0 against r²SCAN": {"on_each_member's_sign": {"agree": 4, "disagree": 0}, "on_each_pair's_order": {"agree": 1, "disagree": 0, "too_close_to_tell": 5}, "mean_difference": 0.335, "mean_absolute_difference_as_percent_of_the_mean_size": 36.2, "mean_absolute_difference_in_changes_between_members_as_percent_of_their_mean_size": null}, "HISS against r²SCAN": {"on_each_member's_sign": {"agree": 4, "disagree": 0}, "on_each_pair's_order": {"agree": 1, "disagree": 0, "too_close_to_tell": 5}, "mean_difference": 0.22, "mean_absolute_difference_as_percent_of_the_mean_size": 23.8, "mean_absolute_difference_in_changes_between_members_as_percent_of_their_mean_size": null}, "HSE06, relaxed against r²SCAN": {"on_each_member's_sign": {"agree": 4, "disagree": 0}, "on_each_pair's_order": {"agree": 1, "disagree": 0, "too_close_to_tell": 5}, "mean_difference": 0.365, "mean_absolute_difference_as_percent_of_the_mean_size": 39.5, "mean_absolute_difference_in_changes_between_members_as_percent_of_their_mean_size": null}}}]}